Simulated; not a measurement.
{"material": "R-3m SrCN₂(11-20) on C2/m MgMoO₄(010)", "family": "junctions of semiconductors and insulators", "design": {"substrate": "MgMoO4", "film": "SrCN2", "fit": 1}, "method": "One abrupt interface between two stoichiometric slabs in vacuum, at 0 K, with the film strained to the substrate. Indices are on the axes of each space group's standard setting. Each crystal was relaxed beforehand in r²SCAN+rVV10 in VASP. The learned potential PET-MAD ranked its faces and endings, and with D3 chose the arrangement, and but for magnetic metals and some other magnets set the film's thinning and inner displacements and each slab's far face, which DFT holds as they are. r²SCAN+rVV10 in our DFT code (PAW, 480 eV, dipole correction) relaxed up to 6 Å on each side of the interface, and the same atoms of each slab alone, for up to three pairs of endings. The values are those of the pair with the highest work of separation less the cost of its two cuts, which is the potential's less what the bare slabs gain in DFT. Band edges are those of the unstrained bulk crystals in HSE06, plus any spin–orbit shift from r²SCAN in VASP, lined up by the atoms' potentials in each slab's middle, and followed to the interface along any field there.", "check_against_measurements": {"summary": "The valence offsets were compared with published measurements on 103 pairs, whatever face was measured, and the conduction offsets on 40, many of them derived from measured gaps. They were 0.91 and 0.93 eV off (root mean square). Half of the valence offsets were within 0.38 eV, but 19 missed by over 1 eV, and the worst by 3.9 eV. Sorted afterwards, those with a face that is said to be made neutral by a partly filled plane, or with a warning of a field, did no better than predicting no change, and those with a gap of over 6 eV were about 1.2 eV off. The work and the dipole are unchecked. About a fifth of the library was added after this comparison: most of its magnets, ordered alloys and semimetals, every crystal of over 24 atoms, and those with Pr, Nd or a noble gas.", "properties": {"valence offset": {"bar": "missed, with a mean error in a change of 0.92 eV, against a bar of 0.35 and 1.76 for predicting no change", "least_change_taken_as_resolved": "0.95 eV"}, "conduction offset": {"bar": "missed, with a mean error in a change of 0.70 eV, against a bar of 0.35 and 1.42 for predicting no change", "least_change_taken_as_resolved": "0.95 eV"}}}, "known_limit": "Our DFT code often warns that a k-mesh, which is shifted off Γ, lacks the crystal's symmetry. For 107 bulk crystals with that warning, the HSE06 gaps were within 0.1 eV of VASP's. Its effect on the slabs is untested.", "warnings": ["Nothing tests how far the two crystals would react in time, or whether this interface could be grown. Other faces, endings or oxygen contents can give very different values."], "caution": "Some of these results are doubtful; see the notes after them.", "substrate": {"formula": "MgMoO4", "space_group": "C2/m", "lattice_lengths_A": [10.24, 9.211, 7.018], "face": "(010)", "cells_in_the_ending": 1, "outer_planes_before_relaxing": "MgO₂, Mo at 0.9 Å, O₄ at 1.8 Å (the cut goes through a plane of MgO₆, and leaves it partly filled, with MgO₂)", "on_the_relaxed_bare_face": "each element's outermost atom lies at a depth of 0.0 Å for O, 0.5 Å for Mg and 0.9 Å for Mo", "hse06_gap_eV": 5.12, "r2scan_rvv10_gap_without_spin_orbit_coupling_eV": 4.03, "spin_orbit_coupling_included": true, "bare_ionisation_energy_eV": 7.98, "bare_electron_affinity_eV": 2.87}, "film": {"formula": "SrCN2", "space_group": "R-3m", "lattice_lengths_A": [3.952, 3.952, 15.122], "face": "(11-20)", "cells_in_the_ending": 1, "outer_planes_before_relaxing": "SrCN₂, SrCN₂ at 2.0 Å", "on_the_relaxed_bare_face": "each element's outermost atom lies at a depth of 0.0 Å for N, 0.0 Å for C and 0.1 Å for Sr", "note": "The lattice lengths are the unstrained crystal's, and the bare levels the strained film's.", "hse06_gap_eV": 4.41, "r2scan_rvv10_gap_without_spin_orbit_coupling_eV": 3.46, "spin_orbit_coupling_included": true, "bare_ionisation_energy_eV": 4.89, "bare_electron_affinity_eV": 0.48}, "fit": "2 cells of SrCN₂(11-20) on 1 of MgMoO₄(010), with [2-201] along [001], in 68.6 Å² and 176 atoms; the film is strained by +4.3% and −4.7% in the plane and +0.7% along its normal", "values": {"valence_offset_eV": 2.01, "conduction_offset_eV": 1.31, "work_of_separation_J_per_m2": 0.7, "shortest_distance_across_A": 2.17, "interface_dipole_eV": -1.08, "alignment": "staggered (type II), with the lower conduction edge in MgMoO₄ and the higher valence edge in SrCN₂"}, "standard_errors": {}, "definitions": {"valence_offset_eV": "The film's valence edge less the substrate's.", "conduction_offset_eV": "The film's conduction edge less the substrate's.", "work_of_separation_J_per_m2": "The energy to part the interface into two relaxed slabs, with the film still strained.", "shortest_distance_across_A": "The shortest distance between an atom of the substrate and one of the film.", "interface_dipole_eV": "How far joining raises the film's levels against the substrate's, from where a common vacuum level puts them."}, "search": ["the learned potential PET-MAD, with D3's dispersion, relaxed 32 placings, and has a work of separation of 0.75 J/m² for this one", "MgMoO₄ ends, before relaxing and in one cell of its face, in MgO₂, Mo at 0.9 Å, O₄ at 1.8 Å (the cut goes through a plane of MgO₆, and leaves it partly filled, with MgO₂)", "SrCN₂ ends, before relaxing and in one cell of its face, in SrCN₂, SrCN₂ at 2.0 Å"], "other_endings": [], "bonding": "shortest distance across 2.17 Å (N–Mg, the film's atom first); contacts within 1.17 times their covalent radii and 0.7 Å of both atoms' shortest: N–Mg 2.9 per nm² at 2.17–2.18 Å, Sr–O 2.9 per nm² at 2.62–2.69 Å", "structure": {"cell_A": [[7.018, 0.0, 0.0], [-3.059, 9.773, 0.0], [0.0, 0.0, 53.76]], "symbols": "O O Mg Mo O O O O Mg Mg Mo Mo O O O O O O O O O O Mg Mo Mo Mg O O O O O O Mg Mg Mo Mo O O O O O O O O O O Mg Mo Mo Mg O O O O O O Mg Mg Mo Mo O O O O O O O O O O Mg Mo Mo Mg O O O O O O Mg Mg Mo Mo O O O O O O O O Mo Mg O O Sr C N N Sr C N N Sr C N N Sr C N N Sr C N N Sr C N N Sr C N N Sr C N N Sr C N N Sr C N N Sr C N N Sr C N N Sr C N N Sr C N N Sr C N N Sr C N N Sr C N N Sr C N N Sr C N N Sr C N N", "substrate_atoms": 96, "positions_from_the_learned_potential_A": [[2.0, 9.72, 7.09], [1.97, 0.05, 7.09], [-3.06, 9.77, 7.63], [3.51, 0.0, 8.0], [4.07, 8.33, 8.92], [-0.11, 1.43, 8.92], [0.39, 8.32, 8.99], [3.57, 1.46, 8.99], [3.59, 2.84, 10.46], [0.37, 6.93, 10.46], [0.01, 2.34, 10.41], [3.95, 7.43, 10.41], [5.6, 3.45, 10.48], [-1.64, 6.33, 10.48], [1.59, 3.13, 10.41], [2.38, 6.63, 10.42], [3.88, 1.37, 11.73], [0.07, 8.39, 11.74], [3.5, 4.46, 11.78], [0.46, 5.31, 11.77], [-0.09, 1.33, 11.81], [4.05, 8.45, 11.81], [-1.53, 4.88, 11.99], [1.98, 4.89, 12.66], [0.45, 9.77, 12.72], [7.02, 0.0, 13.33], [5.69, 3.59, 13.55], [-1.73, 6.19, 13.55], [1.99, 0.41, 13.58], [1.97, 9.36, 13.58], [1.64, 3.49, 13.66], [2.32, 6.28, 13.66], [2.07, 7.81, 14.99], [1.88, 1.96, 14.99], [-1.56, 7.14, 14.99], [5.52, 2.64, 14.99], [4.12, 8.4, 14.99], [-0.16, 1.37, 14.99], [0.06, 7.82, 14.99], [3.9, 1.95, 14.99], [2.32, 6.28, 16.32], [1.64, 3.49, 16.32], [1.97, 9.36, 16.39], [1.99, 0.41, 16.39], [-1.75, 6.19, 16.43], [5.71, 3.58, 16.43], [0.0, 0.0, 16.63], [3.51, 0.0, 17.28], [1.98, 4.89, 17.3], [-1.53, 4.89, 17.95], [4.18, 8.46, 18.14], [-0.22, 1.31, 18.14], [0.47, 5.3, 18.19], [3.49, 4.47, 18.19], [0.11, 8.38, 18.26], [3.85, 1.4, 18.26], [3.6, 2.92, 19.59], [0.36, 6.85, 19.59], [-0.04, 2.25, 19.59], [4.0, 7.52, 19.59], [5.65, 3.52, 19.59], [-1.69, 6.26, 19.59], [1.59, 2.94, 19.59], [2.37, 6.84, 19.59], [3.82, 1.38, 20.96], [0.14, 8.38, 20.98], [3.5, 4.45, 20.97], [0.46, 5.27, 20.96], [-0.2, 1.31, 21.04], [4.17, 8.48, 21.03], [-1.53, 4.89, 21.25], [2.0, 4.93, 21.83], [3.51, 0.01, 21.97], [0.01, 0.02, 22.6], [5.6, 3.57, 22.75], [-1.61, 6.2, 22.79], [1.98, 0.44, 22.83], [2.0, 9.41, 22.83], [1.67, 3.67, 22.98], [2.39, 6.4, 22.65], [2.06, 7.77, 24.01], [1.91, 2.03, 24.07], [-1.51, 7.21, 24.2], [5.5, 2.61, 24.2], [4.07, 8.31, 24.13], [-0.1, 1.49, 24.14], [0.06, 8.05, 24.13], [3.93, 1.8, 24.17], [1.94, 6.23, 25.31], [1.97, 3.2, 25.72], [-1.59, 6.29, 25.68], [5.6, 3.59, 25.64], [1.98, 4.84, 26.38], [-1.51, 4.94, 27.28], [0.6, 4.86, 27.48], [3.4, 5.07, 27.43], [3.56, 0.04, 46.55], [-3.02, 9.76, 46.67], [1.15, 0.52, 46.65], [2.89, 9.24, 46.64], [0.99, 2.44, 44.85], [4.51, 2.46, 44.72], [0.46, 8.06, 44.75], [3.51, 1.74, 44.7], [0.44, 9.77, 42.71], [3.95, 9.76, 42.77], [0.98, 0.72, 42.78], [2.96, 9.03, 42.76], [0.98, 2.43, 40.75], [4.49, 2.43, 40.76], [0.44, 8.04, 40.75], [3.49, 1.7, 40.75], [0.44, 9.76, 38.76], [3.95, 9.76, 38.77], [0.98, 0.71, 38.76], [2.95, 9.03, 38.76], [0.98, 2.43, 36.77], [4.49, 2.43, 36.78], [0.44, 8.04, 36.77], [3.49, 1.7, 36.77], [0.44, 9.76, 34.78], [3.95, 9.76, 34.79], [0.98, 0.71, 34.78], [2.95, 9.03, 34.78], [0.99, 2.42, 32.78], [4.49, 2.41, 32.78], [0.44, 8.08, 32.76], [3.5, 1.69, 32.79], [3.52, 0.02, 30.69], [0.01, 0.01, 30.74], [0.96, 0.78, 30.69], [3.01, 9.02, 30.77], [3.05, 7.23, 28.91], [-0.45, 7.2, 28.84], [0.58, 7.84, 28.98], [3.44, 2.0, 29.03], [-1.48, 4.93, 46.55], [2.02, 4.88, 46.67], [3.13, 5.41, 46.65], [0.91, 4.36, 46.64], [2.97, 7.32, 44.85], [-0.53, 7.35, 44.72], [5.5, 3.17, 44.75], [-1.53, 6.63, 44.7], [5.48, 4.88, 42.71], [1.97, 4.88, 42.77], [2.96, 5.61, 42.78], [0.98, 4.14, 42.76], [2.96, 7.32, 40.75], [-0.55, 7.32, 40.76], [5.48, 3.16, 40.75], [-1.55, 6.59, 40.75], [5.48, 4.87, 38.76], [1.97, 4.87, 38.77], [2.96, 5.6, 38.76], [0.97, 4.15, 38.76], [2.96, 7.32, 36.77], [-0.55, 7.32, 36.78], [5.48, 3.16, 36.77], [-1.55, 6.59, 36.77], [5.48, 4.87, 34.78], [1.97, 4.87, 34.79], [2.96, 5.6, 34.78], [0.97, 4.15, 34.78], [2.96, 7.34, 32.8], [-0.54, 7.35, 32.78], [5.48, 3.14, 32.78], [-1.53, 6.61, 32.8], [-1.52, 4.89, 30.81], [1.99, 4.88, 30.83], [2.98, 5.6, 30.85], [0.99, 4.16, 30.83], [0.96, 2.57, 28.82], [4.46, 2.63, 28.84], [5.5, 3.29, 28.7], [-1.5, 6.55, 28.76]], "relaxed_positions_A": [[2.0, 9.72, 7.09], [1.97, 0.05, 7.09], [-3.06, 9.77, 7.63], [3.51, 0.0, 8.0], [4.07, 8.33, 8.92], [-0.11, 1.43, 8.92], [0.39, 8.32, 8.99], [3.57, 1.46, 8.99], [3.59, 2.84, 10.46], [0.37, 6.93, 10.46], [0.01, 2.34, 10.41], [3.95, 7.43, 10.41], [5.6, 3.45, 10.48], [-1.64, 6.33, 10.48], [1.59, 3.13, 10.41], [2.38, 6.63, 10.42], [3.88, 1.37, 11.73], [0.07, 8.39, 11.74], [3.5, 4.46, 11.78], [0.46, 5.31, 11.77], [-0.09, 1.33, 11.81], [4.05, 8.45, 11.81], [-1.53, 4.88, 11.99], [1.98, 4.89, 12.66], [0.45, 9.77, 12.72], [7.02, 0.0, 13.33], [5.69, 3.59, 13.55], [-1.73, 6.19, 13.55], [1.99, 0.41, 13.58], [1.97, 9.36, 13.58], [1.64, 3.49, 13.66], [2.32, 6.28, 13.66], [2.07, 7.81, 14.99], [1.88, 1.96, 14.99], [-1.56, 7.14, 14.99], [5.52, 2.64, 14.99], [4.12, 8.4, 14.99], [-0.16, 1.37, 14.99], [0.06, 7.82, 14.99], [3.9, 1.95, 14.99], [2.32, 6.28, 16.32], [1.64, 3.49, 16.32], [1.97, 9.36, 16.39], [1.99, 0.41, 16.39], [-1.75, 6.19, 16.43], [5.71, 3.58, 16.43], [0.0, 0.0, 16.63], [3.51, 0.0, 17.28], [1.98, 4.89, 17.3], [-1.53, 4.89, 17.95], [4.18, 8.46, 18.14], [-0.22, 1.31, 18.14], [0.47, 5.3, 18.19], [3.49, 4.47, 18.19], [0.11, 8.38, 18.26], [3.85, 1.4, 18.26], [3.6, 2.92, 19.59], [0.36, 6.85, 19.59], [-0.04, 2.25, 19.59], [4.0, 7.52, 19.59], [5.65, 3.52, 19.59], [-1.69, 6.26, 19.59], [1.59, 2.94, 19.59], [2.37, 6.84, 19.59], [3.83, 1.38, 20.96], [0.14, 8.39, 20.99], [3.5, 4.44, 20.97], [0.47, 5.27, 20.96], [-0.21, 1.31, 21.04], [4.19, 8.47, 21.03], [-1.53, 4.89, 21.26], [2.0, 4.94, 21.83], [3.51, 0.01, 21.99], [0.01, 0.02, 22.61], [5.63, 3.55, 22.72], [-1.63, 6.2, 22.79], [1.98, 0.46, 22.84], [2.0, 9.41, 22.85], [1.68, 3.71, 23.02], [2.4, 6.42, 22.62], [2.06, 7.75, 24.02], [1.92, 2.06, 24.1], [-1.51, 7.22, 24.19], [5.52, 2.62, 24.19], [4.07, 8.32, 24.15], [-0.09, 1.48, 24.16], [0.06, 8.06, 24.11], [3.93, 1.82, 24.18], [1.93, 6.19, 25.28], [1.94, 3.15, 25.78], [-1.58, 6.3, 25.67], [5.65, 3.63, 25.61], [1.98, 4.82, 26.38], [-1.5, 4.94, 27.26], [0.62, 4.9, 27.5], [3.4, 5.06, 27.39], [3.56, 0.04, 46.47], [-3.02, 9.76, 46.6], [1.15, 0.51, 46.57], [2.89, 9.24, 46.56], [0.99, 2.43, 44.77], [4.51, 2.45, 44.64], [0.46, 8.05, 44.67], [3.51, 1.74, 44.62], [0.44, 9.76, 42.64], [3.95, 9.76, 42.7], [0.98, 0.72, 42.7], [2.96, 9.02, 42.69], [0.98, 2.42, 40.68], [4.49, 2.42, 40.68], [0.44, 8.04, 40.68], [3.49, 1.7, 40.68], [0.44, 9.75, 38.69], [3.95, 9.75, 38.69], [0.98, 0.71, 38.69], [2.95, 9.03, 38.69], [0.98, 2.42, 36.7], [4.49, 2.42, 36.7], [0.44, 8.04, 36.7], [3.49, 1.7, 36.7], [0.44, 9.75, 34.71], [3.95, 9.75, 34.71], [0.98, 0.71, 34.71], [2.95, 9.03, 34.71], [0.98, 2.4, 32.73], [4.49, 2.41, 32.73], [0.45, 8.08, 32.7], [3.49, 1.69, 32.74], [3.52, 0.02, 30.65], [0.01, -0.0, 30.66], [0.96, 0.77, 30.62], [3.01, 9.0, 30.68], [2.96, 7.17, 28.88], [-0.51, 7.21, 28.84], [0.52, 7.84, 28.97], [3.46, 2.04, 29.04], [-1.48, 4.92, 46.47], [2.02, 4.87, 46.6], [3.13, 5.4, 46.57], [0.91, 4.35, 46.56], [2.97, 7.32, 44.77], [-0.53, 7.34, 44.64], [5.5, 3.17, 44.67], [-1.53, 6.63, 44.62], [5.48, 4.87, 42.64], [1.97, 4.87, 42.7], [2.96, 5.6, 42.7], [0.98, 4.14, 42.69], [2.96, 7.31, 40.68], [-0.55, 7.31, 40.68], [5.48, 3.15, 40.68], [-1.55, 6.58, 40.68], [5.48, 4.87, 38.69], [1.97, 4.87, 38.69], [2.96, 5.59, 38.69], [0.97, 4.14, 38.69], [2.96, 7.31, 36.7], [-0.55, 7.31, 36.7], [5.48, 3.15, 36.7], [-1.55, 6.58, 36.7], [5.48, 4.87, 34.71], [1.97, 4.87, 34.71], [2.96, 5.59, 34.71], [0.97, 4.14, 34.71], [2.96, 7.34, 32.75], [-0.54, 7.35, 32.72], [5.48, 3.13, 32.73], [-1.53, 6.62, 32.74], [-1.52, 4.88, 30.78], [1.98, 4.86, 30.81], [2.98, 5.58, 30.83], [0.98, 4.14, 30.8], [1.0, 2.58, 28.79], [4.49, 2.65, 28.83], [5.54, 3.3, 28.66], [-1.56, 6.55, 28.74]], "largest_force_eV_per_A": 0.038}, "notes_on_the_results": {"warnings": ["MgMoO₄'s bare levels, and so the dipole, are those of its partly filled plane, and may be far from a real surface's. So may the line-up, where the crystals hardly bond."]}, "run_times": ["structure search with the learned potential PET-MAD and D3 (176 atoms): 479 s on 16 vCPUs (Intel Xeon).", "r²SCAN+rVV10 potentials and edges of a bulk crystal in our DFT code, 2 runs (4 to 24 atoms): 8 to 17 s each on 16 vCPUs (AMD EPYC, Intel Xeon).", "HSE06 band edges of a bulk crystal in our DFT code (24 atoms): 19 s on 60 vCPUs (AMD EPYC).", "HSE06 band edges of a bulk crystal in our DFT code (4 atoms): 6 s on 16 vCPUs (AMD EPYC).", "r²SCAN+rVV10 relaxation of a slab in our DFT code, 3 runs (80 to 176 atoms): 65 to 842 s each on 16 vCPUs (AMD EPYC, Intel Xeon).", "r²SCAN+rVV10 single point of a slab in our DFT code, 3 runs (80 to 176 atoms): 21 to 322 s each on 16 vCPUs (AMD EPYC, Intel Xeon)."]}